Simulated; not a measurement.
{"title": "Diffusion of V through NbO-type WN, as an interstitial", "series": ["Guests in NbO-type WN, between the sites", "V in conducting nitrides, between the sites"], "method": "Plane-wave PAW DFT in our DFT code, in a neutral periodic cell of the ideal crystal, of fixed size, at 0 K, with no zero-point energy or spin–orbit coupling. The learned potentials PET-MAD-S 1.6 and PET-OMat-S 1.0 proposed starting structures, and give none of the values. r²SCAN relaxed them with quicker settings: a 2×2×2 k-mesh, a smearing of 0.2 eV, coarser grids, larger cores for a host's late metals, and plane waves that fade out around 390 eV. r²SCAN's energies are single points at those structures, on a 6×6×6 mesh (interpolated from a coarser one) with that cutoff at 510 eV and a search for lower electronic and magnetic states, and are extrapolated from a smearing of 0.1 eV to none. PBEsol, RPBE and optB86b-vdW gave single points on the coarse mesh, with spin only where r²SCAN has moments and with those structures stretched to each one's own lattice, and take r²SCAN's correction for the mesh.", "search": "As the barrier was high, each potential first led a narrow search of its own. Since a low form had been set aside, a wider search let a displaced atom go about 5.8 Å from the guest, in place of 4.7. That one isn't kept. In the one that is, the potential found 30 forms and tried 152 paths between them. Over all the searches, r²SCAN made 66 relaxations, screened the saddles that could matter by single points, and made 30 climbing-image elastic bands, from bent starts. No saddle's vibrations were calculated. The search lets the guest push out a host atom that stays near, but adds no other defect to the ideal crystal. This is diffusion through the perfect lattice, while in a real film grain boundaries are often much faster.", "definitions": "The migration barrier is the highest saddle of the lowest path found on which the guest can travel without end, over the defect's lowest form. The highest saddle over the guest's own element is the solution energy plus the barrier. The guest comes from body-centred cubic V. A relaxation volume is by how much the defect would swell a free crystal, and directions are on the conventional cell's three axes.", "known_errors": "Interstitials' barriers in compounds haven't been checked against measurements. In tests, a final mesh 1.6 times as dense moved 9 barriers by 0.01 eV on average (0.4% of their size, and 0.03 eV at most), and 21 vacancies' formation energies by 0.03 eV on average (1.4% of their size, and 0.13 eV at most). Cells of twice the size moved 14 barriers by 0.09 eV on average (3.0% of their size, and 0.39 eV at most), and 12 vacancies' formation energies by 0.07 eV on average (2.3% of their size, and 0.29 eV at most). VASP in our DFT code's place moved 7 barriers by 0.01 eV on average (0.3% of their size, and 0.02 eV at most), and 4 vacancies' formation energies by 0.01 eV on average (0.3% of their size, and 0.02 eV at most). The search can miss a lower path or form. Of 53 routes that a test searched again, twice as hard and with other potentials, 4 ended with a saddle or a resting form over 0.1 eV lower, and 2 with one that much higher, by up to 23% of the barrier. ", "host": {"name": "NbO-type WN", "structure": "NbO type, which is rock salt with ordered vacancies on a quarter of both sites", "space_group": "Pm-3m (221)", "r²SCAN lattice constants, Å": [4.101, 4.101, 4.101], "r²SCAN bulk modulus, GPa": 371, "supercell": "96 sites, at least 11.6 Å from their images", "formation energy, eV per atom": {"r²SCAN": -0.48, "PBEsol": -0.55, "RPBE": -0.24, "optB86b-vdW": -0.54}, "r²SCAN mean Bader charges, e": {"W": 1.51, "N": -1.51}, "r²SCAN chemical potentials, in eV from the pure elements'": {"W-rich": {"W": 0.0, "N": -0.96}, "N-rich": {"W": -0.96, "N": 0.0}}}, "values": {"migration barrier, eV": {"r²SCAN": 6.79, "PBEsol": 6.69, "RPBE": 6.25, "optB86b-vdW": 6.55}, "solution energy, eV": {"r²SCAN": -1.7, "PBEsol": -1.75, "RPBE": -1.26, "optB86b-vdW": -1.66}, "highest saddle over the guest's own element, eV": {"r²SCAN": 5.09, "PBEsol": 4.94, "RPBE": 4.99, "optB86b-vdW": 4.89}, "directions": "That barrier is for travel in all three dimensions.", "agreement": "r²SCAN, PBEsol, RPBE and optB86b-vdW put the migration barrier from 6.25 to 6.79 eV, a spread of 8% of r²SCAN's value."}, "rates": {"about": "Each is log₁₀ of a rate in s⁻¹, as ν exp(−E/kT) with that functional's energy. ν is 7.8 THz, the frequency in a sine-shaped well of the limiting hop's r²SCAN height, length and mass. That leaves out the entropy and the number of equivalent hops, which can add two or more decades, and an error of 0.1 eV is 0.75 decades at 400 °C.", "one interstitial's passages over the highest saddle": {"100 °C": {"r²SCAN": -78.8, "PBEsol": -77.5, "RPBE": -71.6, "optB86b-vdW": -75.5}, "400 °C": {"r²SCAN": -37.9, "PBEsol": -37.2, "RPBE": -33.9, "optB86b-vdW": -36.1}, "800 °C": {"r²SCAN": -19.0, "PBEsol": -18.5, "RPBE": -16.5, "optB86b-vdW": -17.9}}}, "the lowest form, in r²SCAN": {"form": "The guest lies off the sites, 2.05 Å from the nearest.", "guest's nearest atoms' distances, Å": {"N": [2.07, 2.07, 2.07, 2.07, 2.08, 2.08]}, "guest's Bader charge, e": 1.57, "guest's Bader volume, Å³": 7.3, "guest's moment, μB": 1.35, "relaxation volume, Å³": 6.6, "guest's moment in the other methods, μB": {"PBEsol": 0.0, "RPBE": 0.51, "optB86b-vdW": 0.0}, "atoms around the guest (x y z from it, Å)": "N 2.07 0.00 0.00; N 0.00 2.07 0.00; N -2.07 0.00 0.00; N 0.00 -2.07 0.00; N 0.00 0.00 -2.08; N 0.00 0.00 2.08; W -2.04 0.00 -2.08; W 0.00 2.04 2.08; W 0.00 -2.04 2.08; W 2.04 0.00 -2.08; W 2.09 2.09 0.00; W 2.09 -2.09 0.00; W -2.10 2.10 0.00; W -2.10 -2.10 0.00; W 0.00 2.13 -2.09; W 2.13 0.00 2.09; W -2.13 0.00 2.09; W 0.00 -2.13 -2.09"}, "the highest saddle, in r²SCAN": {"on a hop in which": "the guest moves 2.8 Å", "guest's nearest atoms' distances, Å": {"N": [1.77, 1.83, 2.28, 2.29]}, "guest's Bader charge, e": 1.45, "guest's Bader volume, Å³": 9.5, "guest's moment, μB": 0.94, "relaxation volume, Å³": 14.1, "atoms around the guest (x y z from it, Å)": "N 0.00 1.23 1.28; N 0.00 -1.32 -1.27; N 1.85 0.94 -0.96; N -1.85 0.94 -0.96; W 2.10 1.05 1.11; W -2.11 1.05 1.11; W 2.17 -1.07 -1.09; W -2.18 -1.07 -1.09; N 0.00 3.05 -1.00; N 0.00 0.98 -3.09; N 0.00 -3.09 1.04; N 0.00 -1.06 3.09; W 0.00 3.16 1.10; W 0.00 -1.02 -3.26"}, "path": {"about": "Energies here are r²SCAN's with the quicker settings, over form A, which is the lowest with the final ones. These hops can be repeated without end, and each round advances the guest by 5.8 Å along [1 1 0] on average.", "forms": {"A": {"energy, eV": 0.0, "form": "The guest lies off the sites, 2.05 Å from the nearest."}, "B": {"energy, eV": 2.29, "form": "The guest lies off the sites, 1.71 Å from the nearest. Empty or shared site: N (1.7 Å from the guest). An atom of N (3.4 Å from the guest) lies off the sites, 2.19 Å from an atom of W."}, "C": {"energy, eV": 3.49, "form": "The guest lies off the sites, 1.89 Å from the nearest. Empty or shared site: W (2.8 Å from the guest). An atom of W (3.7 Å from the guest) lies off the sites, 1.93 Å from an atom of N."}, "D": {"energy, eV": 1.73, "form": "The guest is on a site of W, 0.12 Å from its centre. An atom of W (3.2 Å from the guest) lies off the sites, 2.14 Å from an atom of N."}}, "hops": [{"from": "A", "to": "B", "in which": "an atom of N moves 2.92 Å", "top, eV": 4.58}, {"from": "B", "to": "C", "in which": "an atom of N moves 2.79 Å and an atom of W moves 2.74 Å", "top, eV": 6.39}, {"from": "C", "to": "D", "in which": "the guest moves 2.8 Å", "top, eV": 6.97}, {"from": "D", "to": "C", "in which": "the guest moves 2.8 Å", "top, eV": 6.97}, {"from": "C", "to": "B", "in which": "an atom of N moves 2.79 Å and an atom of W moves 2.74 Å", "top, eV": 6.39}, {"from": "B", "to": "A", "in which": "an atom of N moves 2.92 Å", "top, eV": 4.58}]}, "run_times": ["r²SCAN relaxation of the perfect supercell, in our DFT code (96 atoms): 46 s on 16 vCPUs (AMD EPYC).", "r²SCAN single points at the full cutoff, on the fine mesh with a search for lower electronic states, and on the coarse mesh, in our DFT code (96 atoms): 579 s on 16 vCPUs (AMD EPYC).", "single points in PBEsol, RPBE, optB86b-vdW, in our DFT code (96 atoms): 85 s on 8 vCPUs (AMD EPYC).", "relaxations of a reference crystal or molecule in each functional, in our DFT code, 8 runs (1 to 6 atoms): 8 to 15 s each on 8 vCPUs (AMD EPYC).", "a search for forms and paths with the learned potential PET-OMat-S 1.0, which only proposes structures, 2 runs (97 atoms): 594 to 1,569 s each on 8 vCPUs (AMD EPYC, Intel Xeon).", "a stretch of the search for the lowest path, which is many r²SCAN relaxations and elastic bands, in our DFT code, 3 runs (97 atoms): 273 to 1,128 s each on one H100.", "a search for forms and paths with the learned potential PET-MAD-S 1.6, which only proposes structures (97 atoms): 2,514 s on 8 vCPUs (Intel Xeon).", "r²SCAN single points at the full cutoff, on the fine mesh with a search for lower electronic states, and on the coarse mesh, in our DFT code, 3 runs (97 atoms): 24 to 26 s each on one H100.", "single points in PBEsol, RPBE, optB86b-vdW, in our DFT code (97 atoms): 58 s on one H100."]}